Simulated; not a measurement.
{"formula": "LaMgCuP2", "space_group": "P3m1", "property": "surface energy and band edges", "of": {"face": "(2 0 -2 1)", "terminations": ["half a plane of LaCu, with Mg at 0.13 Å beneath it as cut", "half a plane of LaCu, with P at 0.67 Å beneath it as cut"]}, "method": {"name": "r²SCAN on a slab", "program": "dft"}, "notes": ["The cut leaves half of one plane on each side, and a face that ends in a whole plane can have very different values.", "The cut breaks 8.4 La–P (2.92 to 3.08 Å), 5.1 Cu–P (2.49 to 2.63 Å) and 3.4 Mg–P (2.54 Å) bonds per nm², besides 5.1 La–Cu (3.36 Å) and 4.2 Mg–Cu (2.98 Å) contacts, for the two new faces together.", "The slab's two sides differ, so its energy and stress are their means, and any pair of numbers is in the order of the terminations.", "The slab is bare and stoichiometric. A learned potential (PET-OMat) chose its cut."], "caution": "Some of these results are doubtful; see the notes after them.", "values": {"mean_surface_energy_J_per_m2": null, "ionisation_energy_eV": null, "electron_affinity_eV": null}, "structure": {"cell": {"a": 4.147, "c": 6.924}, "sites": [["La", "1a", 0, 0, 0], ["Mg", "1b", "1/3", "2/3", 0.4027], ["Cu", "1c", "2/3", "1/3", 0.6588], ["P", "1b", "1/3", "2/3", 0.7597], ["P", "1c", "2/3", "1/3", 0.2787]], "relaxed_in": "r²SCAN", "starting_structure": "a guess, made by putting other elements into another crystal's structure, and relaxing or resizing it with learned potentials", "slab": {"atoms": 90, "thickness_A": 15.6, "surface_cell": {"a": 8.29, "b": 14.46, "gamma": 81.8}}}, "ground_state": {"method": "r²SCAN", "program": "dft", "energy_above_hull_meV_per_atom": 0, "magnetic_order": "none"}, "notes_on_the_results": {"notes": ["As cut, the slab has an electric field inside, from a polar cut or from charge that passes between its sides, and it wasn't relaxed. Another termination of this face needn't have one. Such a field tilts a slab's levels, and makes its energy depend on its thickness. So its figures are unreliable, and none is given as a value.", "The remaining notes are on the crystal's structure and ground state.", "At its size, the gap in r²SCAN is typically 20 to 40% too narrow, by our tests, and can be under half the real one."], "on_the_method": {"known_error": "None applies, since it gives no value."}}, "run_times": {"this_property": ["The learned potential PET-OMat, first guess at the structure, which DFT may not use (5 atoms): 8 s on 4 vCPUs (Intel Xeon).", "The learned potential PET-OMat, screening and relaxations of candidate slabs, 6 runs (at most 128 atoms): from 27 s (1 face) to 1.9 min (12 faces) on 16 vCPUs (AMD EPYC), summing to 5.6 min.", "r²SCAN single point, 12 runs: from 12 s (30 atoms, 20 k-points, cell with vacuum) to 7.5 min (90 atoms, 28 k-points, cell with vacuum) on 16 vCPUs, summing to 19 min.", "r²SCAN single point, 12 runs: from 7 s (5 atoms, 245 k-points) to 2.7 min (5 atoms, 2,128 k-points) on 4 vCPUs (Intel Xeon), summing to 8.4 min.", "r²SCAN relaxation in a fixed cell, 2 runs (16 k-points, cell with vacuum, 5 steps): 36 s (30 atoms) and 54 s (45 atoms) on 16 vCPUs (Intel Xeon).", "r²SCAN single point with band energies (45 atoms, 20 k-points, bands at 20 k-points, cell with vacuum): 87 s on 16 vCPUs (Intel Xeon).", "r²SCAN single point with band energies, 2 runs (5 atoms, bands at 1 k-point): 6 s (196 k-points) and 6 s (240 k-points) on 4 vCPUs (Intel Xeon).", "HSE06 single point with band energies (5 atoms, 196 k-points, bands at 1 k-point): 14 s on 16 vCPUs (AMD EPYC).", "HSE06 single point (30 atoms, 9 k-points, cell with vacuum): 67 s on 16 vCPUs (Intel Xeon).", "Together these used 8.3 vCPU-hours.", "These runs were for 7 cuts of its faces together."]}}